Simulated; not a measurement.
{"property": "how strain changes a point defect's energies", "host": "cuprite Cu2O", "formula": "Cu2O", "defect": "a vacancy of O paired with an interstitial H", "symbol": "v_O–H_i", "method": "Plane-wave PAW DFT, in a supercell of 120 sites with one k-point away from Γ, Gaussian smearing of 0.01 eV and no symmetry, at 0 K and without vibrations, dispersion or spin–orbit coupling. Each charge starts from its own lowest site, structure and spin, which a search of many sites, rebonded shapes and random moves had found in r²SCAN and HSE06, without strain and with an older build. HSE06 relaxed the atoms to 0.005 eV/Å without strain, and to 0.01 at each strain of the series. DD-r²SCAN and r²SCAN each moved the atoms again, without strain. Each method has its own lattice and elastic constants, and its cutoff's middle is 510 eV in HSE06, 570 eV in DD-r²SCAN and 570 eV in r²SCAN. DD-r²SCAN is a dielectric-dependent global hybrid on r²SCAN, whose 12.1% of exact exchange is the inverse of r²SCAN's optical permittivity. Each relaxed cell was searched for lower electronic states. A strained one starts from the unstrained structure and magnetic order, so another form may come lower under strain. Dipoles come from the stress less the perfect supercell's, averaged over the defect's own symmetry. Charged formation energies have Kumagai and Oba's correction, with r²SCAN's static permittivity and its slope in the strain. Their dipoles take the band edge's own slope, in place of the program's estimated offset.", "known_error": "Against measurements, and as a share of their mean size, HSE06 missed the volumes of 12 dopants in Si, Ge, GaAs and diamond by 20% on average, the pressure shifts of 16 levels in Si, Ge, GaAs and InP by 19%, and the traceless dipoles of 6 defects in Si and diamond by 26%, with every clear sign right. Most of those levels' shifts are largely the band's own. No other host was checked, and so no oxide or nitride.", "definitions": "Strain and stress are positive in tension. The conventional cell's a lies along x and its b in the plane of x and y, and tensors are listed as xx, yy, zz, yz, xz and xy. The elastic dipole is minus the formation energy's slope in the strain, with the atoms' chemical potentials fixed. The relaxation volume is that energy's slope in the pressure, where 1 Å³ is 6.24 meV/GPa. It's the crystal's change of volume at a fixed number of sites. An atom's listed neighbours are only its nearest, and may leave out bonds that are over about a tenth longer. So these volumes and the series leave out the new site that a vacancy's atom may take elsewhere, which its formation volume and enthalpy would include. A charged defect's values depend on where its electrons go, and have the Fermi level tied to the valence band's top unless they name the conduction band. Where a strain splits either edge, dipoles and slopes take its mean, while the series takes the highest valence state and the lowest conduction one. Under biaxial strain the crystal is a film on the named plane with a free face, and under uniaxial stress a bar along the named direction with free sides, both by linear elasticity. Slopes are for the printed orientation under each equivalent plane or direction. The series takes at each sign the one that lowers the energy most, as if the defect could turn. The values hold only for the printed form and its copies under the host's symmetry. Any form on an unlike site or along an unlike bond wasn't strained, though it can lie close in energy and have slopes of the other sign.", "notes": ["By the search it can also take the charge +1, at which it wasn't strained."], "host_crystal": {"space_group": "Pn-3m", "a_b_c_Å": {"HSE06": [4.282, 4.282, 4.282], "DD-r²SCAN": [4.249, 4.249, 4.249], "r²SCAN": [4.247, 4.247, 4.247]}, "volume_per_atom_Å3": {"HSE06": 13.08, "DD-r²SCAN": 12.78, "r²SCAN": 12.77}, "bulk_modulus_GPa": {"HSE06": 114, "DD-r²SCAN": 126, "r²SCAN": 128}, "elastic_constants_in_HSE06_GPa": {"C11": 127, "C12": 108, "C44": 13}, "band_gap_eV": {"HSE06": 1.97, "DD-r²SCAN": 1.83, "r²SCAN": 0.79}, "gap_under_pressure_meV_per_GPa": {"HSE06": 23.9, "DD-r²SCAN": 20.7, "r²SCAN": 18.2}, "dipole_to_add_per_unit_charge_for_the_conduction_band_in_HSE06_eV": [2.7, 2.7, 2.7, 0.0, 0.0, 0.0]}, "states": [{"charge": -1, "net_spin_μB": 0, "structure_in_HSE06": {"point_group_within_0.1_Å": "mm2", "in_words": "One H lies between the sites, with 2 Cu at 1.70 Å and 2 Cu at 1.90 Å. A site of O, which in the perfect crystal has 4 neighbours at a mean 1.85 Å, is empty, with 4 Cu at 1.48 to 1.61 Å from its middle. The host's other largest moves are Cu by 0.37 Å, Cu by 0.37 Å, Cu by 0.31 Å and Cu by 0.30 Å.", "nearest_atoms_Å": ["H 1.02 0.00 0.00", "Cu -0.17 0.85 0.86", "Cu -0.17 -0.85 -0.85", "Cu -2.09 -0.85 0.86", "Cu -2.09 0.85 -0.86", "Cu 2.26 -1.02 1.01", "Cu 2.26 1.02 -1.02"]}, "Bader_charges_and_volumes_in_HSE06": "H -0.37 e and 4.9 Å³; the perfect host's Cu +0.58 e and 14.2 Å³; the perfect host's O -1.16 e and 10.9 Å³", "elastic_dipole_eV": {"HSE06": [-10.0, -11.4, -11.4, 0.8, 0.0, 0.0], "DD-r²SCAN": [-12.4, -13.8, -13.8, 0.9, 0.0, 0.0], "r²SCAN": [-13.1, -14.7, -14.7, 0.8, 0.0, 0.0]}, "relaxation_volume_Å3": {"HSE06": -15.4, "DD-r²SCAN": -16.9, "r²SCAN": -17.8}, "relaxation_volume_with_the_Fermi_level_at_the_conduction_band_Å3": {"HSE06": -19.2, "DD-r²SCAN": -20.2, "r²SCAN": -20.7}, "slopes_of_the_formation_energy": {"meV_per_%_of_biaxial_strain": {"(0 0 1), (0 1 0)": {"HSE06": 20, "DD-r²SCAN": 20, "r²SCAN": 21}, "(1 0 0)": {"HSE06": 58, "DD-r²SCAN": 60, "r²SCAN": 64}}, "meV_per_%_of_strain_under_uniaxial_stress": {"[1 1 0], [1 0 1], [1 0 -1], [1 -1 0]": {"HSE06": 7, "DD-r²SCAN": 6, "r²SCAN": 4}, "[0 1 1]": {"HSE06": 9, "DD-r²SCAN": 4, "r²SCAN": 1}, "[0 1 -1]": {"HSE06": 30, "DD-r²SCAN": 29, "r²SCAN": 25}}}}], "agreement_of_the_methods": "Each of the defect's volumes and slopes has 3 methods. Of the 6 that aren't close to zero, they agree on every sign, and their range is a median 11% of the largest size.", "series_in_HSE06": {"hydrostatic_pressure": {"volume_change_%": [-1.5, 0.0, 1.5], "pressure_GPa": [1.77, 0.0, -1.64], "band_gap_eV": [2.007, 1.966, 1.925], "charge_-1": {"change_in_formation_energy_meV": [-173, 0, 155], "mean_distance_from_H_to_its_4_nearest_Cu_Å": [1.794, 1.798, 1.801], "mean_distance_from_an_empty_site_of_O_to_its_neighbours_Å": [1.531, 1.544, 1.558]}}, "biaxial_strain_on_(0 0 1)_unless_another_is_named": {"strain_%": [-2.0, -1.0, 0.0, 1.0, 2.0], "stress_GPa": [-1.04, -0.52, 0.0, 0.51, 1.02], "volume_change_per_unit_strain": 0.3, "band_gap_eV": [1.921, 1.945, 1.966, 1.904, 1.847], "rise_of_the_valence_top_beyond_its_mean_slope_meV": [54, 27, 0, 51, 96], "charge_-1": {"plane": ["(1 0 0)", "(1 0 0)", null, "(0 0 1)", "(0 0 1)"], "change_in_formation_energy_meV": [-164, -84, 0, -35, -65], "mean_distance_from_H_to_its_4_nearest_Cu_Å": [1.808, 1.802, 1.798, 1.801, 1.805], "mean_distance_from_an_empty_site_of_O_to_its_neighbours_Å": [1.539, 1.541, 1.544, 1.547, 1.549]}}, "uniaxial_stress_along_[1 1 0]_unless_another_is_named": {"strain_%": [-1.0, 0.0, 1.0], "stress_GPa": [-0.35, 0.0, 0.35], "volume_change_per_unit_strain": 0.1, "band_gap_eV": [1.945, 1.966, 1.945], "rise_of_the_valence_top_beyond_its_mean_slope_meV": [23, 0, 17], "charge_-1": {"direction": ["[0 1 -1]", null, "[1 1 0]"], "change_in_formation_energy_meV": [-52, 0, -12], "mean_distance_from_H_to_its_4_nearest_Cu_Å": [1.799, 1.798, 1.799], "mean_distance_from_an_empty_site_of_O_to_its_neighbours_Å": [1.544, 1.544, 1.545]}}}, "run_times": ["HSE06 relaxation and search for lower states of the perfect supercell, in the DFT code (120 atoms): 37 s on one H200.", "HSE06 relaxation and search for lower states, in the DFT code (120 atoms): 4,129 s on 16 vCPUs (Intel Xeon).", "HSE06 relaxations and searches for lower states under strain of the perfect supercell, in the DFT code, 4 runs (120 atoms): 63 to 123 s each on one H200.", "HSE06 relaxations and searches for lower states under strain of the perfect supercell, in the DFT code (120 atoms): 4,237 s on 16 vCPUs (Intel Xeon).", "HSE06 relaxations and searches for lower states under strain, in the DFT code (120 atoms): 10,789 s on 16 vCPUs (AMD EPYC).", "DD-r²SCAN relaxation and search for lower states of the perfect supercell, in the DFT code (120 atoms): 50 s on one H100.", "DD-r²SCAN relaxation and search for lower states, in the DFT code (120 atoms): 72 s on one H100.", "r²SCAN relaxation and search for lower states of the perfect supercell, in the DFT code (120 atoms): 319 s on 8 vCPUs (AMD EPYC).", "r²SCAN relaxation and search for lower states, in the DFT code (120 atoms): 462 s on 8 vCPUs (Intel Xeon)."]}